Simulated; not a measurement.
{"formula": "MgNb2S4", "space_group": "Pnnm", "property": "lattice thermal conductivity", "of": {"temperature_K": 300}, "method": {"name": "the phonons' Boltzmann equation with three-phonon, four-phonon and isotope scattering, and wave-like tunnelling between branches, on forces from r²SCAN", "program": "The DFT code, phono3py 4.13 and FourPhonon 1.3, with our own scripts for the force constants", "known_error": "In our test of r²SCAN near 300 K on 44 crystals that are bonded in three dimensions, it lay typically 13% above single crystals' measured values and 50% above polycrystals', and one in ten was off by a factor of 2."}, "notes": ["The conductivity is a mean over directions, for the perfect lattice as it is at 0 K, whether or not that survives to this temperature.", "The force constants were fitted to the forces in 100 randomly displaced supercells, with Born charges found by perturbation theory with r²SCAN.", "The strongest bonds set the cubic forces' share, which says little of a loosely held atom.", "The carriers' medians are weighted by the heat that each mode carries, and that of the free path needn't be the product of the other two. These medians follow whichever modes still carry the heat, so more scattering can raise them.", "The carriers' speed along a direction is only its part that way, and the figures that name no direction are of the mean.", "Branches are counted from the lowest at each wavevector.", "The phonons' mesh has 675 wavevectors, and a listed mode's share of the heat is that of all its equivalent wavevectors together. The modes nearest Γ also stand for the longer waves that the mesh misses, so their shares, and those of the lowest frequencies, depend on the mesh.", "Tunnelling between branches is in the conductivity, and is left out of the shares of the heat and of the medians.", "The grains' walls are taken to scatter every phonon. The values by axis within one grain include tunnelling.", "The crystal is taken as perfectly ordered, and any mixing of its elements on one kind of site, as in a solid solution, would usually lower the conductivity, and greatly if their masses differ widely.", "An element's sites are numbered in the order in which the structure lists them.", "Wavevectors q are in the reciprocal axes of the conventional cell."], "structure": {"cell": {"a": 5.802, "b": 12.895, "c": 3.386}, "sites": [["Mg", "2a", 0, 0, 0], ["Nb", "4g", 0.0077, 0.2519, 0], ["S", "4g", 0.3273, 0.8714, 0], ["S", "4g", 0.3261, 0.6275, 0]], "relaxed_in": "r²SCAN", "starting_structure": "a guess, made by putting other elements into another crystal's structure, and relaxing or resizing it with learned potentials"}, "values": {"conductivity_W_per_m_K": 15, "conductivity_by_axis_W_per_m_K": {"a": 18, "b": 4.7, "c": 21}, "isotopically_pure_conductivity_W_per_m_K": 15, "conductivity_in_100_nm_grains_W_per_m_K": 8.7, "conductivity_by_axis_within_one_100_nm_grain_W_per_m_K": {"a": 10, "b": 2.7, "c": 13}, "frequency_below_which_heat_is_carried_in_100_nm_grains_cm-1": {"50%": 118, "90%": 176}, "percent_of_heat_by_the_lowest_three_branches_in_100_nm_grains": 43, "lattice_thermal_diffusivity_mm2_per_s": 7.4, "isochoric_heat_capacity_MJ_per_m3_K": 1.98, "heat_carriers": {"median_free_path_nm": 47, "median_speed_km_per_s": 3.5, "median_lifetime_ps": 14, "percent_of_heat_capacity_that_carries_half_the_heat": 2.2}, "heat_carriers_along_the_best_direction": {"median_speed_km_per_s": 2.8, "median_lifetime_ps": 12, "percent_of_heat_capacity_that_carries_half_the_heat": 1.9}, "heat_carriers_along_the_worst_direction": {"median_speed_km_per_s": 2.1, "median_lifetime_ps": 20, "percent_of_heat_capacity_that_carries_half_the_heat": 0.41}, "frequency_below_which_heat_is_carried_cm-1": {"50%": 96, "90%": 161}, "percent_of_heat_by_frequency_cm-1": {"0 to 40": 10, "40 to 60": 15, "60 to 80": 13, "80 to 100": 16, "100 to 120": 11, "120 to 140": 13, "140 to 160": 12, "160 to 180": 5, "180 to 200": 2, "over 200": 4}, "percent_of_heat_by_branch": {"1": 12, "2": 20, "3": 22, "4": 8, "5": 13, "6": 8, "7 to 42": 17}, "modes_that_carry_the_most_heat": [{"branch": 3, "at": "q = (1/9, 0, 0)", "equivalent_wavevectors": 2, "frequency_cm-1": 43, "speed_km_per_s": 6.6, "lifetime_ps": 120, "percent_of_heat": 3.7}, {"branch": 3, "at": "q = (1/9, 0, 1/15)", "equivalent_wavevectors": 4, "frequency_cm-1": 61, "speed_km_per_s": 6.4, "lifetime_ps": 57, "percent_of_heat": 2.6}, {"branch": 3, "at": "q = (0, 0, 1/15)", "equivalent_wavevectors": 2, "frequency_cm-1": 45, "speed_km_per_s": 6.7, "lifetime_ps": 76, "percent_of_heat": 2.3}, {"branch": 2, "at": "q = (0, 0, 1/15)", "equivalent_wavevectors": 2, "frequency_cm-1": 27, "speed_km_per_s": 4.1, "lifetime_ps": 130, "percent_of_heat": 1.5}, {"branch": 2, "at": "q = (1/9, 0, 0)", "equivalent_wavevectors": 2, "frequency_cm-1": 26, "speed_km_per_s": 4.0, "lifetime_ps": 130, "percent_of_heat": 1.4}, {"branch": 3, "at": "q = (0, 1/5, 0)", "equivalent_wavevectors": 2, "frequency_cm-1": 29, "speed_km_per_s": 5.5, "lifetime_ps": 85, "percent_of_heat": 1.3}, {"branch": 3, "at": "q = (1/9, 1/5, 1/15)", "equivalent_wavevectors": 8, "frequency_cm-1": 65, "speed_km_per_s": 5.7, "lifetime_ps": 20, "percent_of_heat": 1.3}, {"branch": 2, "at": "q = (1/9, 0, 1/15)", "equivalent_wavevectors": 4, "frequency_cm-1": 38, "speed_km_per_s": 4.0, "lifetime_ps": 63, "percent_of_heat": 1.1}], "heat_capacity_weighted_anharmonic_linewidth_percent_of_frequency": 0.64, "cubic_forces_at_classical_thermal_displacements_percent_of_harmonic": 13, "four_phonon_percent_of_heat_carrying_phonons_scattering": 3, "tunnelling_percent_of_conductivity": 1}, "ground_state": {"method": "r²SCAN", "program": "dft", "energy_above_hull_meV_per_atom": 0, "magnetic_order": "none"}, "notes_on_the_results": {"notes": ["The conductivity would be 3% higher without four-phonon scattering, and 1% lower in the relaxation-time approximation.", "Our own correction for the longest sound waves, which phono3py's mesh samples poorly, gives 9% of the conductivity.", "By the fitted force constants, the lowest optical mode at Γ is 59 cm⁻¹, moving the atoms mostly along c, with 64% of its kinetic energy on Nb and 36% on S (21% on S1 and 15% on S2); and the lowest mode of the waves that double the cell, at q = (0, 1/2, 0), is 40 cm⁻¹, moving the atoms mostly along c, with 58% of its kinetic energy on Nb and 37% on S (20% on S1 and 17% on S2). Under 40 cm⁻¹ the fit can be off by tens of cm⁻¹, and can hide a weak instability. A mode can be low because its atoms are heavy, so these shares needn't show which atom is held most loosely.", "A separate calculation of its harmonic spectrum, by frozen waves, found no imaginary mode at its own wavevectors.", "The remaining notes are on the crystal's structure and ground state.", "At its size, the gap in r²SCAN is typically 20 to 40% too narrow, by our tests, and can be under half the real one."]}, "run_times": {"this_property": ["Drawing of randomly displaced supercells: 2 s on 4 vCPUs (AMD EPYC).", "r²SCAN single point, 104 runs: from 7 s (42 atoms, 10 k-points) to 28 s (70 atoms, 16 k-points) on 16 vCPUs, summing to 26 min.", "r²SCAN DFPT permittivity and Born charges with their ground state (14 atoms, 100 k-points, further k-points of its own for the field's response): 35 s on 16 vCPUs (AMD EPYC).", "phono3py and FourPhonon, phonon Boltzmann transport with three-phonon scattering and randomly sampled four-phonon processes, after a fit of force constants to given forces (14 atoms, 675 three-phonon q-points): 4.3 min on 16 vCPUs (AMD EPYC).", "Together these used 8.2 vCPU-hours."]}}